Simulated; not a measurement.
{"material": "amorphous Si₅₀Mg₂₅Y₂₅ oxynitride with 7% N", "family": "silicate, aluminate and oxynitride glasses", "design": {"Al": 0, "Mg": 25, "Sr": 0, "La": 0, "Y": 25, "Sc": 0, "Ta": 0, "Ti": 0, "nitrogen": 7}, "nominal_atomic_percent": {"Si": 19.45, "Mg": 9.73, "Y": 9.73, "O": 56.81, "N": 4.28}, "method": "One small cell of this glass, which a learned potential quenched from the melt. r²SCAN in the DFT code relaxed the atoms without spin, in a cell whose volume the potential had set, and HSE06 was run on the result. A gap lies between a cell's highest filled and lowest empty levels at Γ, so tail and defect states count. The formation energy is from the elements' crystals and O₂ and N₂ molecules, with no correction. The quench is many orders of magnitude faster than any real melt's, and the glass has no hydrogen or pores, so a deposited film may be denser or lighter. This composition may crystallise, unmix or lose nitrogen when it is really melted.", "check_against_measurements": "None of these values has been checked against measurements.", "atoms_in_the_cell": {"Mg": 8, "N": 4, "O": 46, "Si": 16, "Y": 8}, "shows_crystalline_order": false, "formation_energy_ev_per_atom": -3.002, "r2scan_gap_ev": 3.733, "hse06_gap_ev": 4.605, "relaxation": {"converged": true, "steps": 7, "energy_change_ev": -0.096, "largest_force_left_ev_per_angstrom": 0.037}, "structure_from_the_learned_potential": {"cubic_cell_side_angstrom": 10.209, "positions_angstrom": {"Mg": [[9.639, 6.604, 3.257], [7.8, 1.79, 6.317], [1.588, 0.513, 0.089], [1.037, 8.998, 2.85], [6.516, 0.538, 2.756], [0.738, 0.529, 5.942], [8.862, 5.145, 8.388], [7.398, 2.621, 9.891]], "N": [[8.23, 8.082, 6.178], [9.881, 5.684, 6.007], [10.054, 1.98, 10.163], [4.93, 6.462, 9.141]], "O": [[7.136, 0.62, 9.442], [2.483, 4.666, 2.256], [9.535, 7.025, 8.349], [5.211, 3.945, 3.039], [6.755, 5.73, 1.79], [6.135, 0.761, 6.868], [8.366, 2.691, 8.076], [2.67, 5.443, 4.834], [5.728, 1.7, 4.161], [7.797, 5.831, 4.253], [9.941, 9.979, 1.386], [5.238, 8.342, 5.66], [5.299, 5.838, 5.523], [3.23, 2.109, 3.329], [1.39, 6.988, 3.031], [0.712, 8.316, 6.558], [3.309, 5.07, 7.262], [1.151, 2.637, 4.903], [9.66, 8.46, 3.923], [7.138, 7.801, 9.543], [2.799, 2.227, 0.315], [4.141, 3.405, 5.446], [2.537, 9.571, 1.449], [8.084, 1.783, 1.976], [2.598, 7.427, 8.145], [9.074, 7.032, 1.149], [0.353, 4.067, 8.613], [8.144, 3.496, 5.229], [1.01, 9.383, 8.984], [7.216, 9.262, 3.82], [0.614, 1.884, 7.395], [0.648, 2.052, 2.365], [4.987, 8.402, 0.946], [8.962, 0.419, 5.427], [7.457, 5.327, 7.025], [2.723, 5.232, 9.839], [5.459, 3.138, 0.356], [9.229, 4.735, 2.158], [4.862, 0.761, 1.304], [8.084, 4.627, 10.06], [4.062, 6.561, 2.84], [4.589, 9.392, 3.278], [4.609, 1.296, 8.919], [1.619, 0.232, 4.116], [5.256, 9.07, 8.534], [2.627, 9.893, 6.84]], "Si": [[5.897, 0.399, 8.434], [8.253, 5.629, 1.114], [8.509, 9.14, 4.85], [4.389, 1.922, 0.188], [9.914, 2.504, 8.565], [8.295, 5.096, 5.651], [9.599, 1.363, 1.46], [1.66, 1.783, 3.658], [3.372, 6.086, 8.629], [1.82, 8.779, 7.7], [9.63, 7.286, 6.72], [2.596, 5.961, 3.227], [4.556, 2.811, 3.955], [5.549, 7.922, 9.715], [3.986, 5.011, 5.742], [4.099, 9.538, 1.764]], "Y": [[1.219, 4.07, 6.456], [4.628, 5.116, 1.118], [6.331, 7.237, 7.116], [5.875, 7.353, 3.826], [7.442, 3.784, 3.167], [9.12, 8.619, 9.855], [1.242, 3.889, 0.651], [4.414, 10.18, 5.451]]}}, "structure_relaxed_by_dft": {"cubic_cell_side_angstrom": 10.209, "positions_angstrom": {"Mg": [[9.653, 6.557, 3.345], [7.807, 1.788, 6.312], [1.579, 0.49, 0.104], [1.027, 8.987, 2.858], [6.494, 0.512, 2.793], [0.718, 0.509, 5.939], [8.86, 5.124, 8.391], [7.345, 2.681, 9.814]], "N": [[8.222, 8.06, 6.166], [9.885, 5.674, 5.995], [10.044, 1.988, 10.156], [4.922, 6.485, 9.176]], "O": [[7.096, 0.683, 9.438], [2.503, 4.667, 2.256], [9.535, 6.994, 8.335], [5.211, 3.927, 3.017], [6.761, 5.737, 1.815], [6.123, 0.781, 6.875], [8.384, 2.715, 8.055], [2.689, 5.462, 4.831], [5.723, 1.704, 4.179], [7.787, 5.815, 4.266], [9.972, 9.986, 1.379], [5.251, 8.345, 5.674], [5.307, 5.847, 5.521], [3.222, 2.083, 3.352], [1.386, 6.968, 3.033], [0.685, 8.338, 6.554], [3.329, 5.068, 7.263], [1.137, 2.662, 4.888], [9.663, 8.441, 3.922], [7.147, 7.815, 9.556], [2.779, 2.212, 0.314], [4.133, 3.411, 5.429], [2.551, 9.576, 1.461], [8.092, 1.763, 2.01], [2.583, 7.408, 8.127], [9.094, 7.005, 1.15], [0.364, 4.068, 8.621], [8.169, 3.486, 5.238], [1.016, 9.373, 8.973], [7.229, 9.246, 3.821], [0.607, 1.887, 7.379], [0.646, 2.071, 2.361], [5.006, 8.456, 0.938], [8.958, 0.404, 5.426], [7.464, 5.321, 7.029], [2.731, 5.224, 9.833], [5.418, 3.16, 0.288], [9.218, 4.726, 2.171], [4.854, 0.805, 1.311], [8.064, 4.641, 10.065], [4.066, 6.582, 2.83], [4.638, 9.426, 3.279], [4.55, 1.264, 8.91], [1.574, 0.235, 4.115], [5.281, 9.071, 8.503], [2.631, 9.878, 6.833]], "Si": [[5.873, 0.414, 8.434], [8.251, 5.618, 1.131], [8.52, 9.131, 4.844], [4.368, 1.93, 0.164], [9.921, 2.514, 8.558], [8.296, 5.084, 5.655], [9.599, 1.364, 1.458], [1.639, 1.781, 3.661], [3.378, 6.092, 8.636], [1.811, 8.767, 7.682], [9.633, 7.275, 6.712], [2.613, 5.968, 3.224], [4.55, 2.805, 3.945], [5.555, 7.955, 9.708], [4.0, 5.019, 5.738], [4.114, 9.576, 1.77]], "Y": [[1.23, 4.065, 6.455], [4.632, 5.141, 1.113], [6.351, 7.227, 7.136], [5.896, 7.358, 3.831], [7.45, 3.757, 3.186], [9.148, 8.568, 9.856], [1.254, 3.875, 0.646], [4.429, 10.176, 5.489]]}}, "run_times": ["a learned potential's quench at 7 K/ps in LAMMPS, 4 melts to a run, 4 runs (401 atoms): 3,896 to 3,975 s each on 4 vCPUs (AMD EPYC).", "a learned potential's quench of 6 small cells in LAMMPS (82 atoms): 358 s on 4 vCPUs (AMD EPYC).", "r²SCAN relaxation, 6 runs (80 to 82 atoms): 26 to 46 s each on 16 vCPUs (AMD EPYC, Intel Xeon).", "r²SCAN single point, 6 runs (80 to 82 atoms): 5 to 10 s each on 16 vCPUs (AMD EPYC, Intel Xeon).", "HSE06 single point, 6 runs (80 to 82 atoms): 12 to 27 s each on 16 vCPUs (AMD EPYC, Intel Xeon)."]}